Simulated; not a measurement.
{"series": "Adsorption of the fluorocarbons on amorphous HfO₂ with 6.7 OH per nm²", "what_changes": "the carbon frame", "about": "These values are gathered from the members' own records, and the series may have further members that aren't given here. A pair of members is compared in the methods that have both. The methods disagree on it if two put it in opposite orders, each by more than any stated margin, and it's otherwise too close to tell if one is within that margin. Signs are counted likewise. A percentage is null where the mean size is within the margin. Agreement between methods doesn't show that they're right.", "quantities": [{"quantity": "adsorption energy, in eV", "methods_and_checks": ["Plane-wave PAW DFT, with one adsorbate in a periodic slab's cell. A learned potential proposed the poses, r²SCAN+rVV10 relaxed the best, and the other functionals took its lowest structure, which they relaxed again on metals and left as it was elsewhere, so another form may be lower in them. Each value is for the lowest structure found in which the adsorbate stays whole, counted from the clean slab and the free adsorbate, and is negative for binding. A member that reacted in every start, or in effect in its lowest structure, is missing. Reactions weren't searched for and no barrier was calculated, so a member with no remark on a lower product may be only metastable too. Members can also differ in their cell, as each one's coverage shows, and unlike surfaces in their slab's thickness and in how fully they're ended."], "members": [{"member": "CF4", "note": "0.8 per nm²; F partly bonded to the surface's Hf at 2.94 Å, reaching below the outermost atoms; its class is unchecked against measurements", "r²SCAN+rVV10": -0.39, "rev-vdW-DF2": -0.23, "RPBE-D3": -0.17, "HSE06-D3": -0.28, "ωB97M-V": -0.38}, {"member": "C4F6", "note": "0.8 per nm²; F partly bonded to the surface's Hf at 2.86 Å, hydrogen-bonded, reaching below the outermost atoms; its class is unchecked against measurements", "r²SCAN+rVV10": -0.86, "rev-vdW-DF2": -0.56, "RPBE-D3": -0.46, "HSE06-D3": -0.7, "ωB97M-V": -0.83}, {"member": "C4F8", "note": "0.8 per nm²; F partly bonded to the surface's Hf at 2.94 Å, reaching below the outermost atoms; its class is unchecked against measurements", "r²SCAN+rVV10": -0.67, "rev-vdW-DF2": -0.44, "RPBE-D3": -0.37, "HSE06-D3": -0.55, "ωB97M-V": -0.68}], "agreement": {"margin": 0.05, "all methods": {"on_each_member's_sign": {"agree": 3, "disagree": 0}, "on_each_pair's_order": {"agree": 3, "disagree": 0}}, "rev-vdW-DF2 against r²SCAN+rVV10": {"on_each_member's_sign": {"agree": 3, "disagree": 0}, "on_each_pair's_order": {"agree": 3, "disagree": 0}, "mean_difference": 0.23, "mean_absolute_difference_as_percent_of_the_mean_size": 35.9, "mean_absolute_difference_in_changes_between_members_as_percent_of_their_mean_size": 29.8}, "RPBE-D3 against r²SCAN+rVV10": {"on_each_member's_sign": {"agree": 3, "disagree": 0}, "on_each_pair's_order": {"agree": 3, "disagree": 0}, "mean_difference": 0.307, "mean_absolute_difference_as_percent_of_the_mean_size": 47.9, "mean_absolute_difference_in_changes_between_members_as_percent_of_their_mean_size": 38.3}, "HSE06-D3 against r²SCAN+rVV10": {"on_each_member's_sign": {"agree": 3, "disagree": 0}, "on_each_pair's_order": {"agree": 3, "disagree": 0}, "mean_difference": 0.13, "mean_absolute_difference_as_percent_of_the_mean_size": 20.3, "mean_absolute_difference_in_changes_between_members_as_percent_of_their_mean_size": 10.6}, "ωB97M-V against r²SCAN+rVV10": {"on_each_member's_sign": {"agree": 3, "disagree": 0}, "on_each_pair's_order": {"agree": 3, "disagree": 0}, "mean_difference": 0.01, "mean_absolute_difference_as_percent_of_the_mean_size": 2.6, "mean_absolute_difference_in_changes_between_members_as_percent_of_their_mean_size": 8.5}}}]}